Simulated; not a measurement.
{"property": "how strain changes a point defect's energies", "host": "diamond", "formula": "C", "defect": "Be on a site of C paired with Ge on a site of C", "symbol": "Be_C–Ge_C", "method": "Plane-wave PAW DFT, in a supercell of 256 sites with one k-point away from Γ, Gaussian smearing of 0.01 eV and no symmetry, at 0 K and without vibrations, dispersion or spin–orbit coupling. Each charge starts from its own lowest site, structure and spin, which a search of many sites, rebonded shapes and random moves had found in r²SCAN and HSE06, without strain and with an older build. Other low shapes or spins were tried again here, and any that came lower was taken. HSE06 relaxed the atoms to 0.005 eV/Å without strain, and to 0.01 at each strain of the series. DD-r²SCAN and r²SCAN each moved the atoms again, without strain. Each method has its own lattice and elastic constants, and its cutoff's middle is 390 eV in HSE06, 450 eV in DD-r²SCAN and 450 eV in r²SCAN. DD-r²SCAN is a dielectric-dependent global hybrid on r²SCAN, whose 17.3% of exact exchange is the inverse of r²SCAN's optical permittivity. G₀W₀ gives only the slope of the host's gap, on r²SCAN's orbitals and lattice and among 6×6×6 k-points. Each relaxed cell was searched for lower electronic states, with an open shell's net spin held. A strained one starts from the unstrained structure and magnetic order, so another form may come lower under strain. Dipoles come from the stress less the perfect supercell's, averaged over the defect's own symmetry. Charged formation energies have Kumagai and Oba's correction, with r²SCAN's static permittivity and its slope in the strain. Their dipoles take the band edge's own slope, in place of the program's estimated offset.", "known_error": "Against measurements, and as a share of their mean size, HSE06 missed the volumes of 12 dopants in Si, Ge, GaAs and diamond by 20% on average, the pressure shifts of 16 levels in Si, Ge, GaAs and InP by 19%, and the traceless dipoles of 6 defects in Si and diamond by 26%, with every clear sign right. Most of those levels' shifts are largely the band's own. No other host was checked, and so no oxide or nitride.", "definitions": "Strain and stress are positive in tension. The conventional cell's a lies along x and its b in the plane of x and y, and tensors are listed as xx, yy, zz, yz, xz and xy. The elastic dipole is minus the formation energy's slope in the strain, with the atoms' chemical potentials fixed. The relaxation volume is that energy's slope in the pressure, where 1 Å³ is 6.24 meV/GPa. It's the crystal's change of volume at a fixed number of sites. An atom's listed neighbours are only its nearest, and may leave out bonds that are over about a tenth longer. A charged defect's values depend on where its electrons go, and have the Fermi level tied to the valence band's top unless they name the conduction band. Where a strain splits either edge, dipoles and slopes take its mean, while the series takes the highest valence state and the lowest conduction one. Under biaxial strain the crystal is a film on the named plane with a free face, and under uniaxial stress a bar along the named direction with free sides, both by linear elasticity. Slopes are for the printed orientation under each equivalent plane or direction. The series takes at each sign the one that lowers the energy most, as if the defect could turn. Each charge is oriented and turned by itself, so the difference of two charges' printed slopes needn't be a level's.", "notes": ["At the charge -2: In the search this pair lay above its separated parts at every Fermi level, so it isn't bound, and would last only while they can't move."], "host_crystal": {"space_group": "Fd-3m", "a_b_c_Å": {"HSE06": [3.545, 3.545, 3.545], "DD-r²SCAN": [3.546, 3.546, 3.546], "r²SCAN": [3.56, 3.56, 3.56]}, "volume_per_atom_Å3": {"HSE06": 5.57, "DD-r²SCAN": 5.57, "r²SCAN": 5.64}, "bulk_modulus_GPa": {"HSE06": 471, "DD-r²SCAN": 471, "r²SCAN": 451}, "elastic_constants_in_HSE06_GPa": {"C11": 1138, "C12": 137, "C44": 609}, "band_gap_eV": {"HSE06": 5.33, "DD-r²SCAN": 5.62, "r²SCAN": 4.36}, "gap_under_pressure_meV_per_GPa": {"HSE06": 5.3, "DD-r²SCAN": 5.4, "r²SCAN": 5.1, "G₀W₀": 6.2}, "dipole_to_add_per_unit_charge_for_the_conduction_band_in_HSE06_eV": [2.5, 2.5, 2.5, 0.0, 0.0, 0.0]}, "states": [{"charge": 0, "net_spin_μB": 0, "structure_in_HSE06": {"point_group_within_0.04_Å": "3m", "in_words": "One Ge has 3 C at 1.83 Å and 1 Be at 1.98 Å, and lies 0.34 Å from a site of C, which in the perfect crystal has 4 neighbours at a mean 1.53 Å. One Be lies between the sites, with 3 C at 1.62 Å and 1 Ge at 1.98 Å. A site of C, which in the perfect crystal has 4 neighbours at a mean 1.53 Å, is empty, with 1 Ge at 1.20 Å and 3 C at 1.66 Å from its middle.", "nearest_atoms_Å": ["Ge -0.61 0.61 -0.61", "Be 0.53 -0.53 0.53", "C 1.01 -1.01 -0.94", "C -0.94 -1.01 1.01", "C 1.01 0.94 1.01", "C 0.22 1.77 -1.77", "C -1.77 -0.22 -1.77", "C -1.77 1.77 0.22"]}, "Bader_charges_and_volumes_in_HSE06": "Ge +1.69 e and 7.4 Å³; Be +1.63 e and 1.3 Å³", "elastic_dipole_eV": {"HSE06": [32.1, 32.1, 32.1, 12.2, -12.2, 12.2], "DD-r²SCAN": [32.3, 32.3, 32.3, 12.4, -12.4, 12.4], "r²SCAN": [31.8, 31.8, 31.8, 11.9, -11.9, 11.9]}, "relaxation_volume_Å3": {"HSE06": 10.9, "DD-r²SCAN": 11.0, "r²SCAN": 11.3}, "slopes_of_the_formation_energy": {"meV_per_%_of_biaxial_strain": {"(0 0 1), (0 1 0), (1 0 0)": {"HSE06": -565, "DD-r²SCAN": -574, "r²SCAN": -567}}, "meV_per_%_of_strain_under_uniaxial_stress": {"[1 1 0], [1 0 -1], [0 1 1]": {"HSE06": -403, "DD-r²SCAN": -409, "r²SCAN": -400}, "[1 -1 0], [1 0 1], [0 1 -1]": {"HSE06": -156, "DD-r²SCAN": -159, "r²SCAN": -160}}}}, {"charge": -1, "net_spin_μB": 1, "structure_in_HSE06": {"point_group_within_0.04_Å": "3m", "in_words": "One Ge has 3 C at 1.80 Å and 1 Be at 1.88 Å, and lies 0.16 Å from a site of C, which in the perfect crystal has 4 neighbours at a mean 1.53 Å. One Be has 3 C at 1.60 Å and 1 Ge at 1.88 Å, and lies 0.50 Å from a site of C, which in the perfect crystal has 4 neighbours at a mean 1.53 Å. The largest moments, in μB, are 0.28 on Ge and 0.10 on Be.", "nearest_atoms_Å": ["Ge -0.54 0.54 -0.54", "Be 0.54 -0.54 0.54", "C 1.22 -1.22 -0.74", "C -0.74 -1.22 1.22", "C 1.22 0.74 1.22", "C 0.39 1.63 -1.63", "C -1.63 -0.39 -1.63", "C -1.63 1.63 0.39"]}, "Bader_charges_and_volumes_in_HSE06": "Ge +1.23 e and 8.5 Å³; Be +1.57 e and 1.4 Å³", "elastic_dipole_eV": {"HSE06": [38.3, 38.3, 38.3, 7.0, -7.0, 7.0], "DD-r²SCAN": [38.7, 38.7, 38.7, 7.0, -7.0, 7.0], "r²SCAN": [37.6, 37.6, 37.6, 6.8, -6.8, 6.8]}, "relaxation_volume_Å3": {"HSE06": 13.1, "DD-r²SCAN": 13.2, "r²SCAN": 13.4}, "relaxation_volume_with_the_Fermi_level_at_the_conduction_band_Å3": {"HSE06": 12.2, "DD-r²SCAN": 12.3, "r²SCAN": 12.5}, "slopes_of_the_formation_energy": {"meV_per_%_of_biaxial_strain": {"(0 0 1), (0 1 0), (1 0 0)": {"HSE06": -674, "DD-r²SCAN": -688, "r²SCAN": -671}}, "meV_per_%_of_strain_under_uniaxial_stress": {"[1 1 0], [1 0 -1], [0 1 1]": {"HSE06": -404, "DD-r²SCAN": -411, "r²SCAN": -400}, "[1 -1 0], [1 0 1], [0 1 -1]": {"HSE06": -264, "DD-r²SCAN": -270, "r²SCAN": -262}}}}, {"charge": -2, "net_spin_μB": 0, "structure_in_HSE06": {"point_group_within_0.04_Å": "3m", "in_words": "One Ge has 3 C at 1.79 Å and 1 Be at 1.80 Å, and lies on a site of C, which in the perfect crystal has 4 neighbours at a mean 1.53 Å. One Be has 3 C at 1.60 Å and 1 Ge at 1.80 Å, and lies 0.35 Å from a site of C, which in the perfect crystal has 4 neighbours at a mean 1.53 Å.", "nearest_atoms_Å": ["Ge -0.52 0.52 -0.52", "Be 0.52 -0.52 0.52", "C 1.30 -1.30 -0.64", "C -0.64 -1.30 1.30", "C 1.30 0.64 1.30", "C 0.43 1.59 -1.59", "C -1.59 -0.43 -1.59", "C -1.59 1.59 0.43"]}, "Bader_charges_and_volumes_in_HSE06": "Ge +0.84 e and 9.2 Å³; Be +1.54 e and 1.4 Å³", "elastic_dipole_eV": {"HSE06": [41.8, 41.8, 41.8, 1.2, -1.2, 1.2], "DD-r²SCAN": [42.1, 42.1, 42.1, 1.2, -1.2, 1.2], "r²SCAN": [40.8, 40.8, 40.8, 1.2, -1.2, 1.2]}, "relaxation_volume_Å3": {"HSE06": 14.2, "DD-r²SCAN": 14.3, "r²SCAN": 14.5}, "relaxation_volume_with_the_Fermi_level_at_the_conduction_band_Å3": {"HSE06": 12.5, "DD-r²SCAN": 12.6, "r²SCAN": 12.9}, "slopes_of_the_formation_energy": {"meV_per_%_of_biaxial_strain": {"(0 0 1), (0 1 0), (1 0 0)": {"HSE06": -735, "DD-r²SCAN": -749, "r²SCAN": -729}}, "meV_per_%_of_strain_under_uniaxial_stress": {"[1 1 0], [1 0 -1], [0 1 1]": {"HSE06": -375, "DD-r²SCAN": -382, "r²SCAN": -372}, "[1 -1 0], [1 0 1], [0 1 -1]": {"HSE06": -352, "DD-r²SCAN": -359, "r²SCAN": -347}}}}], "levels": [{"transition": "(0/-1)", "above_the_valence_band_eV": {"HSE06": 3.7, "DD-r²SCAN": 3.75, "r²SCAN": 3.07}, "growth_of_its_distance_from_the_valence_band_meV_per_GPa": {"HSE06": 13, "DD-r²SCAN": 14, "r²SCAN": 13}, "growth_of_its_distance_from_the_conduction_band_meV_per_GPa": {"HSE06": -8, "DD-r²SCAN": -8, "r²SCAN": -8}}, {"transition": "(-1/-2)", "above_the_valence_band_eV": {"HSE06": 4.35, "DD-r²SCAN": 4.48, "r²SCAN": 3.79}, "growth_of_its_distance_from_the_valence_band_meV_per_GPa": {"HSE06": 7, "DD-r²SCAN": 7, "r²SCAN": 7}, "growth_of_its_distance_from_the_conduction_band_meV_per_GPa": {"HSE06": -2, "DD-r²SCAN": -2, "r²SCAN": -2}}], "agreement_of_the_methods": "Each of the defect's volumes and slopes has 3 methods. Of the 17 that aren't close to zero, they agree on every sign, and their range is a median 3% of the largest size. They agree on the order of the charges' volumes.", "series_in_HSE06": {"hydrostatic_pressure": {"volume_change_%": [-1.5, 0.0, 1.5], "pressure_GPa": [7.27, 0.0, -6.85], "band_gap_eV": [5.365, 5.327, 5.29], "charge_0": {"change_in_formation_energy_meV": [484, 0, -479], "mean_distance_from_Ge_to_its_3_nearest_C_Å": [1.829, 1.834, 1.839], "mean_distance_from_Be_to_its_3_nearest_C_Å": [1.612, 1.619, 1.625]}, "charge_-1": {"change_in_formation_energy_meV": [580, 0, -571], "mean_distance_from_Ge_to_its_3_nearest_C_Å": [1.79, 1.797, 1.803], "mean_distance_from_Be_to_its_3_nearest_C_Å": [1.592, 1.6, 1.608]}, "charge_-2": {"change_in_formation_energy_meV": [632, 0, -623], "mean_distance_from_Ge_to_its_3_nearest_C_Å": [1.782, 1.789, 1.797], "mean_distance_from_Be_to_its_3_nearest_C_Å": [1.597, 1.605, 1.614]}, "(0/-1)_above_the_valence_band_eV": [3.797, 3.702, 3.609], "(-1/-2)_above_the_valence_band_eV": [4.4, 4.348, 4.296]}, "biaxial_strain_on_(0 0 1)_unless_another_is_named": {"strain_%": [-2.0, -1.0, 0.0, 1.0, 2.0], "stress_GPa": [-26.75, -12.89, 0.0, 11.97, 23.08], "volume_change_per_unit_strain": 1.76, "band_gap_eV": [5.068, 5.2, 5.327, 4.951, 4.59], "rise_of_the_valence_top_beyond_its_mean_slope_meV": [146, 69, 0, 130, 254], "what_spin–orbit_coupling_would_add_to_that_rise_meV": [0, 0, 0, -5, -5], "charge_0": {"change_in_formation_energy_meV": [1102, 558, 0, -572, -1158], "mean_distance_from_Ge_to_its_3_nearest_C_Å": [1.821, 1.828, 1.834, 1.84, 1.845], "mean_distance_from_Be_to_its_3_nearest_C_Å": [1.603, 1.611, 1.619, 1.626, 1.634]}, "charge_-1": {"change_in_formation_energy_meV": [1196, 604, 0, -806, -1610], "mean_distance_from_Ge_to_its_3_nearest_C_Å": [1.782, 1.789, 1.797, 1.804, 1.812], "mean_distance_from_Be_to_its_3_nearest_C_Å": [1.582, 1.591, 1.6, 1.61, 1.62]}, "charge_-2": {"change_in_formation_energy_meV": [1195, 601, 0, -992, -1966], "mean_distance_from_Ge_to_its_3_nearest_C_Å": [1.773, 1.781, 1.789, 1.798, 1.807], "mean_distance_from_Be_to_its_3_nearest_C_Å": [1.586, 1.595, 1.605, 1.616, 1.626]}, "(0/-1)_above_the_valence_band_eV": [3.796, 3.748, 3.702, 3.467, 3.25], "(-1/-2)_above_the_valence_band_eV": [4.347, 4.345, 4.348, 4.162, 3.992]}, "uniaxial_stress_along_[1 1 0]_unless_another_is_named": {"strain_%": [-1.0, 0.0, 1.0], "stress_GPa": [-12.67, 0.0, 11.93], "volume_change_per_unit_strain": 0.87, "band_gap_eV": [5.246, 5.327, 5.129], "rise_of_the_valence_top_beyond_its_mean_slope_meV": [52, 0, 63], "what_spin–orbit_coupling_would_add_to_that_rise_meV": [-4, 0, -4], "charge_0": {"direction": ["[1 -1 0]", null, "[1 1 0]"], "change_in_formation_energy_meV": [145, 0, -400], "mean_distance_from_Ge_to_its_3_nearest_C_Å": [1.832, 1.834, 1.838], "mean_distance_from_Be_to_its_3_nearest_C_Å": [1.618, 1.619, 1.626]}, "charge_-1": {"direction": ["[1 -1 0]", null, "[1 1 0]"], "change_in_formation_energy_meV": [206, 0, -466], "mean_distance_from_Ge_to_its_3_nearest_C_Å": [1.794, 1.797, 1.801], "mean_distance_from_Be_to_its_3_nearest_C_Å": [1.598, 1.6, 1.608]}, "charge_-2": {"direction": ["[1 -1 0]", null, "[1 1 0]"], "change_in_formation_energy_meV": [249, 0, -502], "mean_distance_from_Ge_to_its_3_nearest_C_Å": [1.786, 1.789, 1.794], "mean_distance_from_Be_to_its_3_nearest_C_Å": [1.603, 1.605, 1.613]}, "(0/-1)_above_the_valence_band_eV": [3.763, 3.702, 3.636], "(-1/-2)_above_the_valence_band_eV": [4.39, 4.348, 4.312]}}, "run_times": ["HSE06 relaxation and search for lower states of the perfect supercell, in the DFT code (256 atoms): 571 s on 8 vCPUs (AMD EPYC).", "HSE06 relaxation and search for lower states, in the DFT code, 3 runs (256 atoms): 23 to 27 s each on one H100.", "HSE06 relaxations and searches for lower states under strain of the perfect supercell, in the DFT code, 2 runs (256 atoms): 35 to 40 s each on one H200.", "HSE06 relaxations and searches for lower states under strain of the perfect supercell, in the DFT code, 2 runs (256 atoms): 37 to 60 s each on one H100.", "HSE06 relaxations and searches for lower states under strain, in the DFT code, 3 runs (256 atoms): 121 to 151 s each on one H100.", "r²SCAN relaxation and search for lower states of the perfect supercell, in the DFT code (256 atoms): 114 s on 8 vCPUs (AMD EPYC).", "r²SCAN relaxation, in the DFT code, 2 runs (256 atoms): 111 to 141 s each on 8 vCPUs (AMD EPYC 9755).", "DD-r²SCAN relaxation and search for lower states of the perfect supercell, in the DFT code (256 atoms): 37 s on one H200.", "DD-r²SCAN relaxation and search for lower states, in the DFT code, 3 runs (256 atoms): 32 to 37 s each on one H100.", "r²SCAN relaxation and search for lower states, in the DFT code, 3 runs (256 atoms): 115 to 250 s each on 8 vCPUs (AMD EPYC 9755)."]}